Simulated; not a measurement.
{"property": "nucleation of a metal on a surface: a small cluster, flat against heaped", "metal": "Mn", "atoms": 6, "substrate": "bare cubic TaN(100), distorted", "series": ["Mn clusters on bare cubic TaN(100), distorted, by the number of atoms", "Clusters of 6 atoms on bare cubic TaN(100), distorted, by the metal", "Clusters of 6 Mn atoms, by the substrate"], "slab": "The slab was cut from the bulk crystal, with 3 atomic layers. The lowest is held at the bulk's places. Its cell has 96 atoms. Real cubic TaN has vacancies. This perfect, thin slab distorts, which in r²SCAN+rVV10 lifts one top N in four and lowers the energy by about 0.17 eV for each top Ta. That pattern is this cell's, not a measured one, and another functional or an adsorbate can change it. ", "method": "Plane-wave PAW DFT, with a dipole correction, a 3×3 k-mesh and 0.15 eV of Gaussian smearing, from which the energies are extrapolated to none. PBEsol (cutoff 510 eV) chose the structures. r²SCAN+rVV10 (510 eV) and RPBE (510 eV) relaxed those again wherever they give a value, with no wider search. All are on r²SCAN+rVV10's lattice. In the DFT code each final energy had a search for lower electronic states with collinear spins, which doesn't try every magnetic order. There is no spin–orbit, zero-point or thermal term, and no vibrations were calculated. The free atom is in each method's lowest state, which needn't be the real atom's.", "search": "The learned potentials PET-MAD-S v1.6.0 and PET-OMat-S v1.0.0 (with D3) and a third one relaxed 590 random, grown and altered starts, and any that split or came within 4.3 Å of its periodic image was dropped. PBEsol at 450 eV on a 2×2 k-mesh shifted off Γ began to relax 24 of their low structures, and went on with 9, of which 4 had the full settings. A potential also chose some of the relaxations' steps, but every structure here ends on DFT's own forces (at most 0.06 eV/Å, or 0.08 in the other relaxed methods). In r²SCAN+rVV10 the lone adatom is a lower one, at another site or spin than the one that is printed, from a separate search for its diffusion in the same cell. The clusters had no such search, so that is left out of the agreement on the binding's sign.", "definitions": "A cluster is heaped if an atom sits on top of others, or stands over 1.2 Å above one and clearly further from the slab, so an upright one counts. Any other is called flat, and can be tilted, puckered or even three-dimensional. Either may be a saddle. One under which a bond of the slab has parted counts apart, as reacted. Reactions, alloying and defects weren't searched for. But for their difference, the energies are of the lower of flat and heaped, and a positive binding is a gain.", "known_errors": "This method missed our own marks against measurements. In r²SCAN+rVV10, dimers' binding on metals had a median error of 47% (0.09 eV; always guessing the measured median gives 34%), too strong in 6 of 14, with the right sign in 10 of 11 changes over 0.1 eV. Lone atoms' binding, nearly all on metals, had a median error of 26% (0.53 eV; always guessing the measured median gives 15%), too strong in 21 of 26, with the right sign in 48 of 62 changes over 0.1 eV. Whether the flat cluster of six is the lower gave the observed wetting in 50 of 59 pairs, and wrongly said 'wets' in 9 and 'does not wet' in 0, while guessing that metals alone are wetted gets 50. No nitride, silica or passivated face was among these. A search of twice the effort from another seed, on 25 random pairs of this sort, ended over 0.1 eV lower for 8 of 129 structures and as much higher for 1 (by at most 1.2 eV, or 11% of that one's binding against free atoms). It found 6 forms that the first hadn't, and missed 3. With a denser mesh (and a metal one layer thicker) or a wider sheet, the binding per atom of 12 clusters of four against free atoms moved by at most 0.09 eV (2%). Heaped less flat moved by at most 0.11 eV (10% of its mean size), but for one case whose new search missed the lowest heap, by 2.0 eV.", "doubts": ["Some of these results are doubtful; see the notes after them."], "energies_eV": {"heaped less flat, for the whole cluster (positive if flat is lower)": {"PBEsol": -0.35, "r²SCAN+rVV10": 0.58, "RPBE": -0.33}, "binding per atom, against lone adatoms": {"PBEsol": 0.87, "r²SCAN+rVV10": 0.69, "RPBE": 0.73}, "binding of the last atom, against a lone adatom": {"PBEsol": 0.82, "r²SCAN+rVV10": 1.1, "RPBE": 0.81}, "binding per atom, against free atoms": {"PBEsol": 3.39, "r²SCAN+rVV10": 2.88, "RPBE": 2.33}, "binding against two clusters, of 4 and 2 atoms": {"PBEsol": 1.4, "r²SCAN+rVV10": 1.25, "RPBE": 1.4}, "binding against two clusters, of 3 and 3 atoms": {"PBEsol": 1.83, "r²SCAN+rVV10": 0.98, "RPBE": 1.44}}, "agreement_on_the_sign": {"heaped less flat, for the whole cluster (positive if flat is lower)": "the methods disagree", "binding per atom, against lone adatoms": "all 2 methods agree"}, "reacted_over_the_lowest_intact_in_PBEsol_eV": -0.19, "structures_in_PBEsol": {"surface_cell_ang": [[12.41, 0.0], [0.0, 12.41]], "flat": {"shape": "planar", "raised_atoms": 0, "distances_between_neighbours_ang": [2.63, 2.63, 2.78, 2.78, 2.8, 2.8, 2.9], "each_atom's_nearest_in_the_slab_ang": ["N 1.94", "N 1.94", "N 1.90", "N 1.90", "N 1.90", "N 1.90"], "heights_over_the_clean_slab's_highest_atom_but_H_ang": [1.56, 1.56, 1.52, 1.54, 1.54, 1.52], "largest_move_of_a_slab_atom_but_H_ang": 0.33, "bader_charge_e": 1.13, "atoms'_Hirshfeld_moments_muB": [3.7, 3.7, 3.5, 3.6, 3.6, 3.5], "moment_of_the_cell_muB": 20.7, "work_function_eV": 3.8, "binding_within_the_cluster_lifted_off_and_frozen_eV": 6.81, "binding_of_that_frozen_cluster_to_the_slab_eV": 13.2, "distance_to_its_periodic_image_ang": 6.8, "atoms_from_its_middle_ang": ["Mn 0.00 -1.45 0.02", "Mn 0.00 1.45 0.02", "Mn 2.77 -1.32 -0.02", "Mn 2.80 1.31 0.00", "Mn -2.80 -1.31 0.00", "Mn -2.77 1.32 -0.02"], "nearest_slab_atoms_ang": ["N -3.15 1.62 -1.85", "N 3.15 -1.62 -1.85", "N -3.13 -1.62 -1.85", "N 3.13 1.62 -1.85", "N -0.03 -1.57 -1.91", "N 0.04 1.57 -1.91", "Ta 1.51 -0.02 -1.83", "Ta -1.51 0.02 -1.84", "Ta 1.48 -3.16 -1.81", "Ta -1.48 3.16 -1.81", "Ta 1.50 3.21 -1.84", "Ta -1.50 -3.21 -1.84", "Ta -4.75 -0.02 -1.83", "Ta 4.76 0.02 -1.84", "Ta -4.76 -3.13 -1.92", "Ta 4.76 3.13 -1.92", "Ta -4.73 3.19 -1.93", "Ta 4.74 -3.19 -1.93"]}, "heaped": {"shape": "three-dimensional", "raised_atoms": 1, "distances_between_neighbours_ang": [2.27, 2.28, 2.33, 2.39, 2.49, 2.55, 2.58, 2.62, 2.67, 3.12], "each_atom's_nearest_in_the_slab_ang": ["N 1.94", "N 1.95", "N 1.86", "N 1.92", "Ta 3.35", "N 1.96"], "heights_over_the_clean_slab's_highest_atom_but_H_ang": [1.52, 1.6, 1.41, 1.54, 2.99, 2.0], "largest_move_of_a_slab_atom_but_H_ang": 0.49, "bader_charge_e": 0.81, "atoms'_Hirshfeld_moments_muB": [3.0, 3.2, 1.8, 3.1, -3.1, -3.5], "moment_of_the_cell_muB": 4.5, "work_function_eV": 3.76, "binding_within_the_cluster_lifted_off_and_frozen_eV": 9.3, "binding_of_that_frozen_cluster_to_the_slab_eV": 11.06, "distance_to_its_periodic_image_ang": 7.6, "atoms_from_its_middle_ang": ["Mn -1.42 0.77 -0.32", "Mn -1.52 -1.90 -0.25", "Mn 1.12 0.67 -0.44", "Mn 1.06 -1.95 -0.30", "Mn -0.08 -0.43 1.15", "Mn 0.84 2.85 0.16"], "nearest_slab_atoms_ang": ["N 1.33 0.80 -2.28", "N 1.29 -2.29 -2.18", "N -1.91 0.92 -2.20", "N -1.89 -2.32 -2.12", "N 1.26 4.01 -1.36", "Ta -0.30 -0.70 -2.18", "Ta -0.29 2.49 -2.16", "Ta 2.94 -0.76 -2.14", "Ta -3.48 -0.75 -2.15", "Ta 2.70 2.52 -2.12", "Ta -0.26 -3.89 -2.16", "Ta 2.88 -3.79 -2.24", "Ta -3.52 2.48 -2.23", "Ta -3.50 -3.81 -2.24"]}, "reacted": {"shape": "three-dimensional", "distances_between_neighbours_ang": [2.21, 2.22, 2.29, 2.32, 2.35, 2.35, 2.37, 2.52, 2.56], "each_atom's_nearest_in_the_slab_ang": ["N 1.80", "N 1.89", "N 1.77", "N 1.90", "Ta 3.46", "N 1.78"], "heights_over_the_clean_slab's_highest_atom_but_H_ang": [1.65, 1.43, 1.43, 1.49, 3.02, 1.59], "slab_bonds_parted": {"N–Ta": 7}, "largest_move_of_a_slab_atom_but_H_ang": 1.6, "bader_charge_e": 0.64, "atoms'_Hirshfeld_moments_muB": [2.7, -1.7, -0.1, -2.8, 2.5, 0.2], "moment_of_the_cell_muB": 0.3, "work_function_eV": 3.82, "distance_to_its_periodic_image_ang": 7.7, "atoms_from_its_middle_ang": ["Mn -2.94 1.54 -0.12", "Mn -0.70 0.88 -0.33", "Mn 1.86 0.76 -0.34", "Mn -0.51 -1.63 -0.28", "Mn 0.48 -0.12 1.25", "Mn 1.80 -1.44 -0.18"], "nearest_slab_atoms_ang": ["N 2.72 2.27 -0.68", "N 3.00 -2.52 -0.93", "N -4.31 0.70 -0.93", "N -0.68 1.21 -2.20", "N -0.81 -1.98 -2.12", "Ta 0.78 -0.36 -2.19", "Ta -2.06 2.82 -2.09", "Ta 1.13 2.71 -1.95", "Ta -2.48 -0.30 -2.02", "Ta 1.18 -3.36 -1.98", "Ta 3.83 -0.77 -1.99", "Ta -5.04 2.46 -2.02", "Ta -2.27 -3.63 -2.16", "N -3.75 4.24 -1.89", "Ta 4.08 2.59 -2.06"]}}, "lone_adatom": {"binding_against_the_free_atom_eV": {"PBEsol": 2.53, "r²SCAN+rVV10": 2.19, "RPBE": 1.6}, "in_PBEsol": {"each_atom's_nearest_in_the_slab_ang": ["N 1.85"], "heights_over_the_clean_slab's_highest_atom_but_H_ang": [1.44], "largest_move_of_a_slab_atom_but_H_ang": 0.18, "bader_charge_e": 0.15, "atoms'_Hirshfeld_moments_muB": [3.7], "moment_of_the_cell_muB": 3.6, "work_function_eV": 3.56}}, "free_atom's_unpaired_electrons": {"PBEsol": 5.0, "r²SCAN+rVV10": 5.0, "RPBE": 5.0}, "clean_slab_in_PBEsol": {"work_function_eV": 3.39}, "other_runs": "Those of the lone adatom, the clean slab and the other references are in this pair's record of two atoms, and each smaller cluster's in its own.", "notes_on_the_results": {"doubts": ["With 6 Mn a learned potential gave a lower structure that came too near its periodic image, such as an endless chain, so a larger cell may hold a lower and longer shape.", "With 1, 2, 3, 4 and 6 Mn a reacted structure lies lower in PBEsol, so the intact ones that the energies use are only metastable.", "The clean slab is magnetic in r²SCAN+rVV10, which may be an artefact, and the energies there include whatever of that magnetism the metal quenches."]}, "run_times": ["relaxations with a learned potential, and not DFT, 5 runs (102 atoms): 1 to 27 s each on one shared H100.", "search for a cluster's structures on the learned potential PET-MAD-S v1.6.0 (102 atoms): 1,018 s on 8 vCPUs (AMD EPYC).", "search for a cluster's structures on the learned potential PET-OMat-S v1.0.0 (102 atoms): 607 s on 8 vCPUs (AMD EPYC).", "PBEsol points of a first look at a cluster, in the DFT code, 6 runs (102 atoms): 233 to 626 s each on 16 vCPUs (AMD EPYC, AMD EPYC 9755, Intel Xeon).", "PBEsol points of a first look at a cluster (first steps chosen on PET-MAD-S v1.6.0, corrected to them), in the DFT code, 7 runs (102 atoms): 396 to 1,300 s each on 16 vCPUs (AMD EPYC, Intel Xeon, Intel Xeon 6975P-C).", "PBEsol points of a first look at a cluster (first steps chosen on PET-OMat-S v1.0.0, corrected to them), in the DFT code, 11 runs (102 atoms): 289 to 1,563 s each on 16 vCPUs (AMD EPYC, AMD EPYC 9755, Intel Xeon).", "PBEsol points that relax a cluster, in the DFT code, 3 runs (102 atoms): 250 to 581 s each on 16 vCPUs (AMD EPYC).", "PBEsol points that relax a cluster (first steps chosen on PET-OMat-S v1.0.0, corrected to them), in the DFT code, 3 runs (102 atoms): 248 to 421 s each on 16 vCPUs (AMD EPYC).", "PBEsol points that relax a cluster (first steps chosen on PET-MAD-S v1.6.0, corrected to them), in the DFT code, 3 runs (102 atoms): 626 to 1,345 s each on 16 vCPUs (AMD EPYC, Intel Xeon).", "PBEsol points that relax a cluster, with the search for lower states (first steps chosen on PET-OMat-S v1.0.0, corrected to them), in the DFT code (102 atoms): 2,769 s on 32 vCPUs (Intel Xeon).", "PBEsol points that relax a cluster, with the search for lower states (first steps chosen on PET-MAD-S v1.6.0, corrected to them), in the DFT code, 3 runs (102 atoms): 2,688 to 4,506 s each on 32 vCPUs (AMD EPYC 9755, Intel Xeon).", "r²SCAN+rVV10 points that relax a cluster, with the search for lower states (first steps chosen on PET-OMat-S v1.0.0, corrected to them), in the DFT code (102 atoms): 6,284 s on 32 vCPUs (Intel Xeon).", "r²SCAN+rVV10 points that relax a cluster, with the search for lower states, in the DFT code (102 atoms): 1,469 s on 32 vCPUs (AMD EPYC).", "RPBE points that relax a cluster, with the search for lower states (first steps chosen on PET-OMat-S v1.0.0, corrected to them), in the DFT code (102 atoms): 8,184 s on 32 vCPUs (AMD EPYC 9755).", "PBEsol single points of a cluster lifted off its slab, with the search for lower states, in the DFT code, 2 runs (6 atoms): 117 to 186 s each on 8 vCPUs (AMD EPYC 9755, Intel Xeon).", "r²SCAN+rVV10 points that relax a cluster, with the search for lower states (first steps chosen on PET-MAD-S v1.6.0, corrected to them), in the DFT code (102 atoms): 3,854 s on 32 vCPUs (Intel Xeon).", "RPBE points that relax a cluster, with the search for lower states (first steps chosen on PET-MAD-S v1.6.0, corrected to them), in the DFT code (102 atoms): 3,594 s on 32 vCPUs (AMD EPYC)."]}